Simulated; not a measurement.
{"formula": "Cd2Pd3O8", "space_group": "R-3m", "property": "effective masses", "method": {"name": "r²SCAN without spin–orbit coupling or phonons, as the bare bands' conductivity masses, averaged over each edge's carriers at 300 K", "program": "The DFT code and BoltzTraP2 26.3.1", "known_error": "We have no test on the edges of a gap that may lie between d levels, whose masses depend strongly on the functional."}, "notes": ["A carrier's mass is the harmonic mean over directions.", "The distance to the next band is the least at one k-point, among the states within 0.1 eV of the edge.", "Coordinates of k are in the reciprocal axes of the conventional cell.", "The remaining notes are on the crystal's structure and ground state.", "The gap of an oxide of Zn, Cd, In or tetravalent Sn in r²SCAN is often half the real one."], "caution": "Some of these results are doubtful; see the notes after them.", "structure": {"cell": {"a": 6.073, "c": 15.314}, "sites": [["Cd", "6c", 0, 0, 0.3548], ["Pd", "9d", 0.5, 0, 0.5], ["O", "6c", 0, 0, 0.1021], ["O", "18h", 0.1497, 0.8503, 0.2391]], "relaxed_in": "r²SCAN", "starting_structure": "a guess, made by putting other elements into another crystal's structure, and relaxing or resizing it with learned potentials"}, "values": {"electron_mass_mₑ": 1.3, "electron_masses_by_direction_mₑ": {"in the ab plane": 1.2, "along c": 1.4}, "electron_density_of_states_mass_mₑ": 3.8, "effective_density_of_conduction_states_at_300_K_per_cm3": 1.9e+20, "conduction_bottom_at": "near k = (0, 0.38, 0.08)", "distance_to_the_next_conduction_band_eV": 0.27, "hole_mass_mₑ": 3.0, "hole_masses_by_direction_mₑ": {"in the ab plane": 2.9, "along c": 3.0}, "hole_density_of_states_mass_mₑ": 5.1, "effective_density_of_valence_states_at_300_K_per_cm3": 2.9e+20, "valence_top_at": "Γ", "distance_to_the_next_valence_band_eV": 0.0}, "ground_state": {"method": "r²SCAN", "program": "dft", "energy_above_hull_meV_per_atom": 0, "magnetic_order": "none"}, "notes_on_the_results": {"notes": ["Two bands meet at the valence top, to within 5 meV.", "The gap of these bands, 1.29 eV, is well under HSE06's with spin–orbit coupling, 2.56, so their edges may be other states than the real ones, or have other shapes.", "The remaining notes are on the crystal's structure and ground state.", "Learned potentials relaxed some other structures of this formula and put them higher, and DFT didn't calculate them, so one may still be lower."]}, "run_times": {"this_property": ["r²SCAN single point with band energies, 2 runs (13 atoms, 4×4×4 k-mesh): 8 s (bands at 1 k-point) and 13 s (bands at 44 k-points) on 4 vCPUs (Intel Xeon).", "r²SCAN single point with band energies, 4 runs (13 atoms, 4×4×4 k-mesh): from 6 s (bands at 245 k-points) to 13 s (bands at 320 k-points) on 16 vCPUs (Intel Xeon), summing to 40 s.", "BoltzTraP2, band interpolation and Boltzmann transport (13 atoms, 5 bands, 526 irreducible k-points): 6 s on 4 vCPUs (AMD EPYC).", "Together these used 12 vCPU-minutes."]}}